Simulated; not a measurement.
{"series": "Clusters of 5 atoms on bare CoSi₂(111), ending in a Si–Co–Si trilayer", "what_changes": "the metal", "about": "These values are gathered from the members' own records, and the series may have further members that aren't given here. A pair of members is compared in the methods that have both. The methods disagree on it if two put it in opposite orders, each by more than any stated margin, and it's otherwise too close to tell if one is within that margin. Signs are counted likewise. A percentage is null where the mean size is within the margin. Agreement between methods doesn't show that they're right.", "quantities": [{"quantity": "heaped less flat, for the whole cluster (positive if flat is lower), in eV", "methods_and_checks": ["Slab DFT in our DFT code, on the lowest flat and heaped clusters that a search with learned potentials and DFT found. Each semilocal method relaxed those, and any hybrid's or VASP's values are single points. A positive binding is a gain. One that breaks or much stretches a bond of the slab counts as reacted, and is used only where no other was found, or where most clusters react. A cluster is heaped if an atom sits on top of others, or stands over 1.2 Å above one and clearly further from the slab, so an upright one counts. Any other is called flat, and can be tilted, puckered or even three-dimensional. Either may be a saddle. This method missed our own marks against measurements. In r²SCAN+rVV10, dimers' binding on metals had a median error of 47% (0.09 eV; always guessing the measured median gives 34%), too strong in 6 of 14, with the right sign in 10 of 11 changes over 0.1 eV. Lone atoms' binding, nearly all on metals, had a median error of 26% (0.53 eV; always guessing the measured median gives 15%), too strong in 21 of 26, with the right sign in 48 of 62 changes over 0.1 eV. Whether the flat cluster of six is the lower gave the observed wetting in 50 of 59 pairs, and wrongly said 'wets' in 9 and 'does not wet' in 0, while guessing that metals alone are wetted gets 50. No nitride, silica or passivated face was among these. The search can miss a form's lowest cluster, and the slab, its mesh or a sheet's cell can be too small. A search of twice the effort from another seed, on 25 random pairs whose surface mostly stays intact, ended over 0.1 eV lower for 8 of 129 structures and as much higher for 1 (by at most 1.2 eV, or 11% of that one's binding against free atoms). It found 6 forms that the first hadn't, and missed 3. With a denser mesh (and a metal one layer thicker) or a wider sheet, the binding per atom of 12 clusters of four against free atoms moved by at most 0.09 eV (2%). Heaped less flat moved by at most 0.11 eV (10% of its mean size), but for one case whose new search missed the lowest heap, by 2.0 eV."], "members": [{"member": "Ag", "r²SCAN+rVV10": 0.61, "RPBE": 0.01}, {"member": "Al", "note": "Its flat form's atoms differ in height by 0.8 Å, so that form isn't a level layer.", "r²SCAN+rVV10": 1.3, "RPBE": 0.95}, {"member": "Au", "note": "Its own record lists doubts.", "r²SCAN+rVV10": 0.47, "RPBE": -0.05}, {"member": "Bi", "note": "Its own record lists doubts.", "r²SCAN+rVV10": 0.61, "RPBE": 0.28}, {"member": "Co", "note": "Its flat form's atoms differ in height by 1.0 Å, so that form isn't a level layer.", "r²SCAN+rVV10": 2.62, "RPBE": 2.21}, {"member": "Cu", "note": "Its own record lists doubts.", "r²SCAN+rVV10": 1.48, "RPBE": 0.73}, {"member": "Fe", "note": "Its flat form's atoms differ in height by 0.9 Å, so that form isn't a level layer.", "r²SCAN+rVV10": 1.79, "RPBE": 1.68}, {"member": "Mg", "note": "Its own record lists doubts.", "r²SCAN+rVV10": 0.34, "RPBE": 0.01}, {"member": "Mn", "note": "Its flat form's atoms differ in height by 1.2 Å, so that form isn't a level layer. Its own record lists doubts.", "r²SCAN+rVV10": 2.26, "RPBE": 2.16}, {"member": "Mo", "note": "Its flat form's atoms differ in height by 0.9 Å, so that form isn't a level layer. A reacted structure lies 0.4 eV lower in r²SCAN+rVV10. Its own record lists doubts.", "r²SCAN+rVV10": -0.07}, {"member": "Nb", "note": "Its flat form's atoms differ in height by 1.1 Å, so that form isn't a level layer. Its own record lists doubts.", "r²SCAN+rVV10": 0.05, "RPBE": -0.18}, {"member": "Ni", "note": "Its flat form's atoms differ in height by 0.9 Å, so that form isn't a level layer. Its own record lists doubts.", "r²SCAN+rVV10": 2.8}, {"member": "Re", "note": "Its flat form's atoms differ in height by 1.2 Å, so that form isn't a level layer. A reacted structure lies 1.4 eV lower in r²SCAN+rVV10. Its own record lists doubts.", "r²SCAN+rVV10": 0.57}, {"member": "Ru", "note": "Its flat form's atoms differ in height by 0.9 Å, so that form isn't a level layer. Its own record lists doubts.", "r²SCAN+rVV10": 4.05}, {"member": "Sb", "r²SCAN+rVV10": 0.5, "RPBE": 0.25}, {"member": "Sn", "note": "Its own record lists doubts.", "r²SCAN+rVV10": 0.86, "RPBE": 0.88}, {"member": "Ta", "note": "Its own record lists doubts.", "r²SCAN+rVV10": 0.46, "RPBE": -0.05}, {"member": "Ti", "note": "Its flat form's atoms differ in height by 1.7 Å, so that form isn't a level layer. Its own record lists doubts.", "r²SCAN+rVV10": 2.84, "RPBE": 2.55}, {"member": "W", "note": "Its own record lists doubts.", "r²SCAN+rVV10": -0.59, "RPBE": -0.61}], "agreement": {"margin": 0.05, "RPBE against r²SCAN+rVV10": {"on_each_member's_sign": {"agree": 10, "disagree": 0, "too_close_to_tell": 5}, "on_each_pair's_order": {"agree": 93, "disagree": 5, "too_close_to_tell": 7}, "mean_difference": -0.319, "mean_absolute_difference_as_percent_of_the_mean_size": 28.7, "mean_absolute_difference_in_changes_between_members_as_percent_of_their_mean_size": 22.5}}}, {"quantity": "binding per atom, against lone adatoms, in eV", "methods_and_checks": ["Slab DFT in our DFT code, on the lowest flat and heaped clusters that a search with learned potentials and DFT found. Each semilocal method relaxed those, and any hybrid's or VASP's values are single points. A positive binding is a gain. One that breaks or much stretches a bond of the slab counts as reacted, and is used only where no other was found, or where most clusters react. A cluster is heaped if an atom sits on top of others, or stands over 1.2 Å above one and clearly further from the slab, so an upright one counts. Any other is called flat, and can be tilted, puckered or even three-dimensional. Either may be a saddle. This method missed our own marks against measurements. In r²SCAN+rVV10, dimers' binding on metals had a median error of 47% (0.09 eV; always guessing the measured median gives 34%), too strong in 6 of 14, with the right sign in 10 of 11 changes over 0.1 eV. Lone atoms' binding, nearly all on metals, had a median error of 26% (0.53 eV; always guessing the measured median gives 15%), too strong in 21 of 26, with the right sign in 48 of 62 changes over 0.1 eV. Whether the flat cluster of six is the lower gave the observed wetting in 50 of 59 pairs, and wrongly said 'wets' in 9 and 'does not wet' in 0, while guessing that metals alone are wetted gets 50. No nitride, silica or passivated face was among these. The search can miss a form's lowest cluster, and the slab, its mesh or a sheet's cell can be too small. A search of twice the effort from another seed, on 25 random pairs whose surface mostly stays intact, ended over 0.1 eV lower for 8 of 129 structures and as much higher for 1 (by at most 1.2 eV, or 11% of that one's binding against free atoms). It found 6 forms that the first hadn't, and missed 3. With a denser mesh (and a metal one layer thicker) or a wider sheet, the binding per atom of 12 clusters of four against free atoms moved by at most 0.09 eV (2%). Heaped less flat moved by at most 0.11 eV (10% of its mean size), but for one case whose new search missed the lowest heap, by 2.0 eV."], "members": [{"member": "Ag", "r²SCAN+rVV10": -0.3, "RPBE": -0.3}, {"member": "Al", "note": "Its flat form's atoms differ in height by 0.8 Å, so that form isn't a level layer.", "r²SCAN+rVV10": -0.67, "RPBE": -0.46}, {"member": "Au", "note": "Its own record lists doubts.", "r²SCAN+rVV10": -0.33, "RPBE": -0.28}, {"member": "Bi", "note": "Its own record lists doubts.", "r²SCAN+rVV10": -0.45, "RPBE": -0.45}, {"member": "Co", "note": "Its flat form's atoms differ in height by 1.0 Å, so that form isn't a level layer.", "r²SCAN+rVV10": -0.76, "RPBE": -0.64}, {"member": "Cu", "note": "Its own record lists doubts.", "r²SCAN+rVV10": -0.61, "RPBE": -0.56}, {"member": "Fe", "note": "Its flat form's atoms differ in height by 0.9 Å, so that form isn't a level layer.", "r²SCAN+rVV10": -0.87, "RPBE": -0.7}, {"member": "In", "note": "Its flat form's atoms differ in height by 1.2 Å, so that form isn't a level layer. Its own record lists doubts.", "r²SCAN+rVV10": -0.27, "RPBE": -0.29}, {"member": "Mg", "note": "Its own record lists doubts.", "r²SCAN+rVV10": -0.74, "RPBE": -0.67}, {"member": "Mn", "note": "Its flat form's atoms differ in height by 1.2 Å, so that form isn't a level layer. Its own record lists doubts.", "r²SCAN+rVV10": -0.85, "RPBE": -0.67}, {"member": "Mo", "note": "Its flat form's atoms differ in height by 0.9 Å, so that form isn't a level layer. A reacted structure lies 0.4 eV lower in r²SCAN+rVV10. Its own record lists doubts.", "r²SCAN+rVV10": -0.94, "RPBE": -0.71}, {"member": "Nb", "note": "Its flat form's atoms differ in height by 1.1 Å, so that form isn't a level layer. Its own record lists doubts.", "r²SCAN+rVV10": -1.11, "RPBE": -0.87}, {"member": "Ni", "note": "Its flat form's atoms differ in height by 0.9 Å, so that form isn't a level layer. Its own record lists doubts.", "r²SCAN+rVV10": -0.78}, {"member": "Pd", "note": "Its own record lists doubts.", "r²SCAN+rVV10": -0.42}, {"member": "Re", "note": "Its flat form's atoms differ in height by 1.2 Å, so that form isn't a level layer. A reacted structure lies 1.4 eV lower in r²SCAN+rVV10. Its own record lists doubts.", "r²SCAN+rVV10": -0.86}, {"member": "Ru", "note": "Its flat form's atoms differ in height by 0.9 Å, so that form isn't a level layer. Its own record lists doubts.", "r²SCAN+rVV10": -0.65, "RPBE": -0.49}, {"member": "Sb", "r²SCAN+rVV10": -0.4, "RPBE": -0.4}, {"member": "Sn", "note": "Its own record lists doubts.", "r²SCAN+rVV10": -0.5, "RPBE": -0.48}, {"member": "Ta", "note": "Its own record lists doubts.", "r²SCAN+rVV10": -0.99, "RPBE": -0.77}, {"member": "Ti", "note": "Its flat form's atoms differ in height by 1.7 Å, so that form isn't a level layer. Its own record lists doubts.", "r²SCAN+rVV10": -1.31, "RPBE": -1.12}, {"member": "W", "note": "Its own record lists doubts.", "r²SCAN+rVV10": -0.84, "RPBE": -0.57}], "agreement": {"margin": 0.04, "RPBE against r²SCAN+rVV10": {"on_each_member's_sign": {"agree": 18, "disagree": 0}, "on_each_pair's_order": {"agree": 129, "disagree": 3, "too_close_to_tell": 21}, "mean_difference": 0.12, "mean_absolute_difference_as_percent_of_the_mean_size": 17.5, "mean_absolute_difference_in_changes_between_members_as_percent_of_their_mean_size": 33.8}}}, {"quantity": "energy per atom over the bulk metal, in eV", "methods_and_checks": ["Slab DFT in our DFT code, on the lowest flat and heaped clusters that a search with learned potentials and DFT found. Each semilocal method relaxed those, and any hybrid's or VASP's values are single points. A positive binding is a gain. One that breaks or much stretches a bond of the slab counts as reacted, and is used only where no other was found, or where most clusters react. A cluster is heaped if an atom sits on top of others, or stands over 1.2 Å above one and clearly further from the slab, so an upright one counts. Any other is called flat, and can be tilted, puckered or even three-dimensional. Either may be a saddle. This method missed our own marks against measurements. In r²SCAN+rVV10, dimers' binding on metals had a median error of 47% (0.09 eV; always guessing the measured median gives 34%), too strong in 6 of 14, with the right sign in 10 of 11 changes over 0.1 eV. Lone atoms' binding, nearly all on metals, had a median error of 26% (0.53 eV; always guessing the measured median gives 15%), too strong in 21 of 26, with the right sign in 48 of 62 changes over 0.1 eV. Whether the flat cluster of six is the lower gave the observed wetting in 50 of 59 pairs, and wrongly said 'wets' in 9 and 'does not wet' in 0, while guessing that metals alone are wetted gets 50. No nitride, silica or passivated face was among these. The search can miss a form's lowest cluster, and the slab, its mesh or a sheet's cell can be too small. A search of twice the effort from another seed, on 25 random pairs whose surface mostly stays intact, ended over 0.1 eV lower for 8 of 129 structures and as much higher for 1 (by at most 1.2 eV, or 11% of that one's binding against free atoms). It found 6 forms that the first hadn't, and missed 3. With a denser mesh (and a metal one layer thicker) or a wider sheet, the binding per atom of 12 clusters of four against free atoms moved by at most 0.09 eV (2%). Heaped less flat moved by at most 0.11 eV (10% of its mean size), but for one case whose new search missed the lowest heap, by 2.0 eV."], "members": [{"member": "Ag", "r²SCAN+rVV10": 0.04, "RPBE": -0.06}, {"member": "Al", "note": "Its flat form's atoms differ in height by 0.8 Å, so that form isn't a level layer.", "r²SCAN+rVV10": -0.36, "RPBE": -0.19}, {"member": "Au", "note": "Its own record lists doubts.", "r²SCAN+rVV10": -0.01, "RPBE": -0.18}, {"member": "Co", "note": "Its flat form's atoms differ in height by 1.0 Å, so that form isn't a level layer.", "r²SCAN+rVV10": 0.13, "RPBE": 0.12}, {"member": "Cu", "note": "Its own record lists doubts.", "r²SCAN+rVV10": -0.04, "RPBE": -0.05}, {"member": "Fe", "note": "Its flat form's atoms differ in height by 0.9 Å, so that form isn't a level layer.", "r²SCAN+rVV10": 0.2, "RPBE": 0.15}, {"member": "Mg", "note": "Its own record lists doubts.", "r²SCAN+rVV10": -0.66, "RPBE": -0.32}, {"member": "Mo", "note": "Its flat form's atoms differ in height by 0.9 Å, so that form isn't a level layer. A reacted structure lies 0.4 eV lower in r²SCAN+rVV10. Its own record lists doubts.", "r²SCAN+rVV10": 0.92, "RPBE": 0.87}, {"member": "Nb", "note": "Its flat form's atoms differ in height by 1.1 Å, so that form isn't a level layer. Its own record lists doubts.", "r²SCAN+rVV10": 0.33, "RPBE": 0.42}, {"member": "Ni", "note": "Its flat form's atoms differ in height by 0.9 Å, so that form isn't a level layer. Its own record lists doubts.", "r²SCAN+rVV10": -0.12}, {"member": "Pd", "note": "Its own record lists doubts.", "r²SCAN+rVV10": -0.57}, {"member": "Re", "note": "Its flat form's atoms differ in height by 1.2 Å, so that form isn't a level layer. A reacted structure lies 1.4 eV lower in r²SCAN+rVV10. Its own record lists doubts.", "r²SCAN+rVV10": 1.34}, {"member": "Ru", "note": "Its flat form's atoms differ in height by 0.9 Å, so that form isn't a level layer. Its own record lists doubts.", "r²SCAN+rVV10": 0.38, "RPBE": 0.31}, {"member": "Ta", "note": "Its own record lists doubts.", "r²SCAN+rVV10": 0.63, "RPBE": 0.74}, {"member": "Ti", "note": "Its flat form's atoms differ in height by 1.7 Å, so that form isn't a level layer. Its own record lists doubts.", "r²SCAN+rVV10": -0.29, "RPBE": -0.07}, {"member": "W", "note": "Its own record lists doubts.", "r²SCAN+rVV10": 1.46, "RPBE": 1.36}], "agreement": {"margin": 0.04, "RPBE against r²SCAN+rVV10": {"on_each_member's_sign": {"agree": 10, "disagree": 0, "too_close_to_tell": 3}, "on_each_pair's_order": {"agree": 70, "disagree": 2, "too_close_to_tell": 6}, "mean_difference": 0.0285, "mean_absolute_difference_as_percent_of_the_mean_size": 27.3, "mean_absolute_difference_in_changes_between_members_as_percent_of_their_mean_size": 26.5}}}]}